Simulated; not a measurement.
{"formula": "Cs2NbAt2Br4", "space_group": "I4/mmm", "property": "a calculation that gave no result", "of": {"calculation": "magnetocrystalline anisotropy", "settings": {"functional": "r2SCAN", "self-consistent": false}}, "method": {"name": "magnetocrystalline anisotropy, for the crystal as relaxed in r²SCAN+rVV10", "program": "dft"}, "notes": ["The remaining notes are on the crystal's structure and ground state.", "Nearly all the compounds of At from which the hull is built are copies of like elements' compounds, so a missing competing phase is likelier than usual.", "Spin–orbit coupling, left out unless a result names it, is strong in At. In our r²SCAN tests it raised four astatides' formation energies by 0.2 eV per At atom, lowered KAtF₄'s by as much, and narrowed the astatides' gaps by up to 0.9 eV.", "Without a U, r²SCAN+rVV10 can turn an insulating oxide or halide with moments into a metal.", "r²SCAN+rVV10 can give a metal moments that are too large, or that the real one lacks, and can choose the wrong order."], "structure": {"cell": {"a": 7.947, "c": 10.798}, "sites": [["Cs", "4d", 0, 0.5, 0.25], ["Nb", "2a", 0, 0, 0], ["At", "4e", 0, 0, 0.2693], ["Br", "8h", 0.2296, 0.2296, 0]], "relaxed_in": "r²SCAN+rVV10", "starting_structure": "a guess, made by putting other elements into another crystal's structure, with its cell estimated from like compounds, by learned potentials and a fit to DFT's volumes"}, "ground_state": {"method": "r²SCAN+rVV10", "program": "dft", "energy_above_hull_meV_per_atom": 17, "magnetic_order": "ferromagnetic"}, "notes_on_the_results": {"notes": ["The anisotropy is not settled, since the spins' response to spin–orbit coupling could not be solved.", "The remaining notes are on the crystal's structure and ground state.", "Spin–orbit coupling takes the ground state's density of states at the Fermi level from 0.50 to 0.28 per eV per atom."]}, "run_times": {"this_calculation": ["r²SCAN single point with force-theorem magnetic anisotropy, stopped by an error (9 atoms, 5×5×5 k-mesh, spin-polarised): 60 s on 16 vCPUs (Intel Xeon)."]}}